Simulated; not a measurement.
{"property": "structure and energy of a dislocation's core", "host": "C", "host_structure": "diamond-cubic", "dislocation": "30° Shockley partial", "burgers_vector": "1/6⟨112⟩, 1.45 Å long", "line": "⟨110⟩", "glide_plane": "{111}", "form": "shuffle set, without the glide set's core column", "series": "The 30° Shockley partial by host and by form, and the dislocations of diamond.", "cell": "A periodic cell of 284 atoms, 5.0 Å long along the line, has two straight dislocations of opposite sign, joined by a ribbon of intrinsic stacking fault. Each lies 12 Å from the nearest other, and the cell was strained to cancel its mean stress, except along the line.", "method": "Plane-wave PAW DFT, at 0 K, with no vibrations or spin–orbit coupling. Every run has a cutoff of 330 eV (the middle of its fade, and below the program's default for many elements) and Gaussian smearing of 0.01 eV. r²SCAN relaxed the structures, at its own lattice. The values in HSE06 and a dielectric-dependent r²SCAN hybrid (17.3% exact exchange, which is 1/ε∞ in r²SCAN) are single points on those. Each supercell's energy follows the DFT code's search for lower electronic states, magnetic ones included. Forces are under 0.005 eV/Å on a 1×1×2 k-mesh that is shifted by a quarter step. The final energies and bands are on Γ-centred meshes, of 1×1×6 in r²SCAN, and 1×1×4 in HSE06 and the dielectric-dependent r²SCAN hybrid.", "search": "Classical potentials, fitted to other crystals of this sort or to this one, relaxed 693 starts from elasticity, some after heating. DFT relaxed 3 of their low or well-known forms. The learned potential PET-MAD then relaxed 320 random leaps from the lowest, and DFT relaxed none of its other forms. Only neutral cells of this period were tried.", "definition": "Energies are for each Å of one dislocation, as the mean of the two. The excess is over the same atoms in the perfect crystal, and depends on this cell. The core's energy is that less the array's anisotropic elastic energy and the fault's, such that a lone dipole of width d along x has 2 E_core + 2 K ln(d/b) + γd. So it depends on the choice of b as the core's radius. The excess volume is the cell's over the crystal's for the same atoms, at the crystal's length along the line. Forms are compared by the core's energy, with r²SCAN's elastic and fault energies in every method.", "known_errors": "This kind of calculation missed its check against measurements. Only 4 of 11 HSE06 level depths were within a factor of 1.5 (median error 61%), and those of partials in CdTe, ZnSe and GaN, which charge each other in these cells, were 680–850% too deep. r²SCAN matched 9 of 11 imaged forms, no better than guessing, missing AlN's edge and GaN's mixed core. Two spacings in CdTe were 1% and 11% too wide. Energies and bond lengths are unchecked. For the lowest forms of 12 partials and Lomer dislocations, a cell with 1.8 times the atoms changed the core's energy by 0.005 eV/Å (2%) on average, and the array's HSE06 gap by 0.05 eV (5%). Split and metallic cores can change several times as much. In 19 random cases, twice as many leaps from another seed found a lower form twice, by up to 0.015 eV/Å (4%), and once missed the first search's, by 0.07 eV/Å (12%). In 58 tests of r²SCAN, PBEsol and RPBE on small cells, these settings gave forces within 0.5% of those at 600 eV with the default cores.", "excess_energy_eV_per_ang": {"r²SCAN": 2.776, "HSE06": 2.933, "dielectric-dependent r²SCAN hybrid": 2.914}, "agreement": "They span 0.157 eV/Å, or 5% of their mean size.", "in_r²SCAN": {"core_energy_eV_per_ang": 1.662, "elastic_energy_eV_per_ang": 0.988, "prefactor_K_eV_per_ang": 0.58, "fault_energy_mJ_per_m2": 295, "excess_volume_ang3_per_ang": 2.4, "crystal": {"lattice_ang": {"a": 3.56}, "stiffness_GPa": {"C11": 1115, "C12": 120, "C44": 589}}}, "forms": {"energy_over_r²SCAN's_lowest_form_eV_per_ang": {"glide set, with its core atoms paired along the line": {"r²SCAN": 0.0, "HSE06": 0.0, "dielectric-dependent r²SCAN hybrid": 0.0}, "shuffle set, without the glide set's core column": {"r²SCAN": 1.194, "HSE06": 1.323, "dielectric-dependent r²SCAN hybrid": 1.268}}, "agreement": "No method puts another form more than 0.005 eV/Å below r²SCAN's lowest.", "starts_that_gave_no_form_of_their_own": {"glide set, unreconstructed": "It became like the form: glide set, with its core atoms paired along the line."}}, "Kohn_Sham_levels": {"about": "In eV above the perfect crystal's valence edge, as the potential at the atoms farthest from the cores places it, and at the mesh's k-points. Each lowest_empty_level includes any fall that r²SCAN finds on a mesh with 3×3 points across the line, which catches valleys away from Γ. They include the shifts from the array's strain and its fault. Where has_gap is false, bands overlap or are partly filled. bands has up to four filled and four empty ones that reach into the gap (in a magnetic cell each is one spin's), each as its lowest and highest level, its filling, and at its end nearest mid-gap its shares within 2.3 bonds of each core (where an even spread gives 0.10).", "r²SCAN": {"crystal's_gap": 4.38, "highest_filled_level": 0.46, "lowest_empty_level": 2.23, "has_gap": true, "sum_of_the_moments'_sizes_muB": 2.52}, "HSE06": {"crystal's_gap": 5.29, "highest_filled_level": 0.55, "lowest_empty_level": 3.11, "has_gap": true, "sum_of_the_moments'_sizes_muB": 2.56, "bands": [[0.35, 0.52, 1.0, 0.44, 0.44], [0.35, 0.52, 1.0, 0.44, 0.44], [0.48, 0.55, 1.0, 0.44, 0.44], [0.48, 0.55, 1.0, 0.44, 0.44], [3.11, 3.26, 0.0, 0.38, 0.38], [3.11, 3.26, 0.0, 0.38, 0.38], [3.27, 3.35, 0.0, 0.43, 0.44], [3.27, 3.35, 0.0, 0.44, 0.43]]}, "dielectric-dependent r²SCAN hybrid": {"crystal's_gap": 5.59, "highest_filled_level": 0.36, "lowest_empty_level": 3.37, "has_gap": true, "sum_of_the_moments'_sizes_muB": 2.72}}, "structure_in_r²SCAN": {"about": "z is along the line, and y normal to {111}. The atoms nearest to a core are given as element, x, y and z in Å from its middle, and Löwdin charge in e (less the cell's mean). Atoms count as bonded within 1.2 times the crystal's bond.", "cell_ang": [[13.6, -12.32, 0.63], [12.6, 12.32, -0.67], [0.0, 0.0, 5.03]], "one of the two cores": {"period_ang": 2.52, "in_5.03_ang_of_line": {"rings_of_3_4_5_or_7_atoms": {}, "atoms_without_their_four_usual_neighbours": {"C bonded to 3 C": 6}}, "shortest_and_longest_bonds_ang": {"C–C": [1.46, 1.63]}, "least_and_greatest_bond_angle_deg": [102, 120], "least_and_greatest_Voronoi_volume_percent_over_the_crystal's": [-5.2, 32.8], "atoms": ["C 1.22 -0.45 3.10 -0.04", "C 1.22 -0.45 0.59 -0.04", "C -1.50 -0.18 1.27 -0.03", "C -1.50 -0.18 3.79 -0.03", "C -0.36 1.68 3.55 -0.02", "C -0.36 1.68 1.03 -0.02", "C 1.81 0.10 1.89 0.01", "C 1.81 0.10 4.41 0.01", "C 0.99 -1.92 2.96 0.00", "C 0.99 -1.92 0.45 0.00", "C -1.27 -1.76 1.44 0.01", "C -1.27 -1.76 3.95 0.01", "C -2.26 0.23 5.02 0.02", "C -2.26 0.23 2.51 0.02", "C -0.53 -2.32 0.26 0.01", "C -0.53 -2.32 2.78 0.01", "C 1.10 2.13 3.39 0.01", "C 1.10 2.13 0.87 0.01", "C -1.02 2.20 4.83 0.01", "C -1.02 2.20 2.31 0.01", "C 1.84 1.64 4.58 0.01", "C 1.84 1.64 2.06 0.01"]}}, "run_times": ["r²SCAN relaxations of a clean dipole's atoms and cell, in the DFT code, 2 runs (284 to 288 atoms): 195 to 716 s each on 8 vCPUs (AMD EPYC).", "r²SCAN band edges of a clean dipole, in the DFT code, 2 runs (284 atoms): 32 to 40 s each on 16 vCPUs (AMD EPYC).", "r²SCAN band edges of a clean dipole, in the DFT code (284 atoms): 20 s on one H200.", "r²SCAN single point of a clean dipole, with a search for lower electronic states, in the DFT code (284 atoms): 349 s on 8 vCPUs (AMD EPYC).", "HSE06 single point of a clean dipole, with a search for lower electronic states, in the DFT code (284 atoms): 22 s on one H200.", "dielectric-dependent r²SCAN hybrid single point of a clean dipole, with a search for lower electronic states, in the DFT code (284 atoms): 30 s on one H200.", "r²SCAN relaxations of the stacking fault alone, in the DFT code (12 atoms): 12 s on 8 vCPUs (AMD EPYC).", "a search for other forms of the cores, with the learned potential PET-MAD, 2 runs (284 to 288 atoms): 482 to 609 s each on 16 vCPUs (Intel Xeon).", "r²SCAN single point of the perfect supercell, with a search for lower electronic states, in the DFT code (288 atoms): 95 s on 8 vCPUs (AMD EPYC).", "HSE06 single point of the perfect supercell, with a search for lower electronic states, in the DFT code (288 atoms): 19 s on one H200.", "dielectric-dependent r²SCAN hybrid single point of the perfect supercell, with a search for lower electronic states, in the DFT code (288 atoms): 19 s on one H100."]}